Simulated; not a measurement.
{"series": "The (100) films of RuAl (CsCl type) with both faces ending in Al, with F on the upper face", "what_changes": "the thickness", "about": "These values are gathered from the members' own records, and the series may have further members that aren't given here. A pair of members is compared in the methods that have both. The methods disagree on it if two put it in opposite orders, each by more than any stated margin, and it's otherwise too close to tell if one is within that margin. Signs are counted likewise. A percentage is null where the mean size is within the margin. Agreement between methods doesn't show that they're right.", "quantities": [{"quantity": "the ballistic conductance per area along [010], in 1/(fΩ m²)", "methods_and_checks": ["Plane-wave DFT in VASP, for perfect, free-standing cuts through the crystal, relaxed in r²SCAN, and scaled to each other method's lattice. The cover has one atom in every 2 repeats of the bare film, or 5.6 per nm². It's perfectly ordered, so it changes the bands but scatters nothing. Its atoms lie 4.2 Å apart, in rows that are 4.2 Å apart and run at 45° to [010] and 0° to [011]. Sizes are nominal. The ballistic conductance counts the open channels at 300 K, and isn't a resistivity. It hasn't been checked against measurements."], "members": [{"member": "0.75 nm, of Al6Ru4F", "r²SCAN": 0.574, "PBEsol": 0.581, "RPBE": 0.564}, {"member": "1.04 nm, of Al8Ru6F", "r²SCAN": 0.86, "PBEsol": 0.89, "RPBE": 0.852}], "agreement": {"margin": 0.04, "all methods": {"on_each_member's_sign": {"agree": 2, "disagree": 0}, "on_each_pair's_order": {"agree": 1, "disagree": 0}}, "PBEsol against r²SCAN": {"on_each_member's_sign": {"agree": 2, "disagree": 0}, "on_each_pair's_order": {"agree": 1, "disagree": 0}, "mean_difference": 0.0185, "mean_absolute_difference_as_percent_of_the_mean_size": 2.6, "mean_absolute_difference_in_changes_between_members_as_percent_of_their_mean_size": 8.0}, "RPBE against r²SCAN": {"on_each_member's_sign": {"agree": 2, "disagree": 0}, "on_each_pair's_order": {"agree": 1, "disagree": 0}, "mean_difference": -0.009, "mean_absolute_difference_as_percent_of_the_mean_size": 1.3, "mean_absolute_difference_in_changes_between_members_as_percent_of_their_mean_size": 0.7}}}, {"quantity": "the ballistic conductance per area along [011], in 1/(fΩ m²)", "methods_and_checks": ["Plane-wave DFT in VASP, for perfect, free-standing cuts through the crystal, relaxed in r²SCAN, and scaled to each other method's lattice. The cover has one atom in every 2 repeats of the bare film, or 5.6 per nm². It's perfectly ordered, so it changes the bands but scatters nothing. Its atoms lie 4.2 Å apart, in rows that are 4.2 Å apart and run at 45° to [010] and 0° to [011]. Sizes are nominal. The ballistic conductance counts the open channels at 300 K, and isn't a resistivity. It hasn't been checked against measurements."], "members": [{"member": "0.75 nm, of Al6Ru4F", "r²SCAN": 0.595, "PBEsol": 0.596, "RPBE": 0.579}, {"member": "1.04 nm, of Al8Ru6F", "r²SCAN": 0.858, "PBEsol": 0.883, "RPBE": 0.845}], "agreement": {"margin": 0.04, "all methods": {"on_each_member's_sign": {"agree": 2, "disagree": 0}, "on_each_pair's_order": {"agree": 1, "disagree": 0}}, "PBEsol against r²SCAN": {"on_each_member's_sign": {"agree": 2, "disagree": 0}, "on_each_pair's_order": {"agree": 1, "disagree": 0}, "mean_difference": 0.013, "mean_absolute_difference_as_percent_of_the_mean_size": 1.8, "mean_absolute_difference_in_changes_between_members_as_percent_of_their_mean_size": 9.1}, "RPBE against r²SCAN": {"on_each_member's_sign": {"agree": 2, "disagree": 0}, "on_each_pair's_order": {"agree": 1, "disagree": 0}, "mean_difference": -0.0145, "mean_absolute_difference_as_percent_of_the_mean_size": 2.0, "mean_absolute_difference_in_changes_between_members_as_percent_of_their_mean_size": 1.1}}}, {"quantity": "the adsorption energy over half a molecule, in eV", "methods_and_checks": ["Plane-wave DFT in VASP, for perfect, free-standing cuts through the crystal, relaxed in r²SCAN, and scaled to each other method's lattice. The cover has one atom in every 2 repeats of the bare film, or 5.6 per nm². It's perfectly ordered, so it changes the bands but scatters nothing. Its atoms lie 4.2 Å apart, in rows that are 4.2 Å apart and run at 45° to [010] and 0° to [011]. Sizes are nominal. The ballistic conductance counts the open channels at 300 K, and isn't a resistivity. It hasn't been checked against measurements."], "members": [{"member": "0.75 nm, of Al6Ru4F", "r²SCAN": -4.69, "PBEsol": -4.48, "RPBE": -4.37}, {"member": "1.04 nm, of Al8Ru6F", "r²SCAN": -4.67, "PBEsol": -4.46, "RPBE": -4.34}], "agreement": {"margin": 0.03, "all methods": {"on_each_member's_sign": {"agree": 2, "disagree": 0}, "on_each_pair's_order": {"agree": 0, "disagree": 0, "too_close_to_tell": 1}}, "PBEsol against r²SCAN": {"on_each_member's_sign": {"agree": 2, "disagree": 0}, "on_each_pair's_order": {"agree": 0, "disagree": 0, "too_close_to_tell": 1}, "mean_difference": 0.21, "mean_absolute_difference_as_percent_of_the_mean_size": 4.5, "mean_absolute_difference_in_changes_between_members_as_percent_of_their_mean_size": null}, "RPBE against r²SCAN": {"on_each_member's_sign": {"agree": 2, "disagree": 0}, "on_each_pair's_order": {"agree": 0, "disagree": 0, "too_close_to_tell": 1}, "mean_difference": 0.325, "mean_absolute_difference_as_percent_of_the_mean_size": 6.9, "mean_absolute_difference_in_changes_between_members_as_percent_of_their_mean_size": null}}}]}